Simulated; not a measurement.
{"stack": "amorphous La₂O₃ on amorphous SiO₂", "model": "The clean cell has 195 atoms and is 11.0 × 11.0 Å in the plane. It repeats 13 Å of amorphous La₂O₃ and 13 Å of amorphous SiO₂, with no vacuum. The periodic stack has 13 Å of amorphous La₂O₃ and 13 Å of amorphous SiO₂, with two abrupt interfaces and no hydrogen. Both glasses were melted and quenched together, with walls to keep their cations from mixing, on the learned potential NEP89, and then annealed on the learned potential PET-MAD, while a restraint kept the layers from polarising along the normal. This one was chosen from 8 that r²SCAN relaxed, by their energies, gaps, built-in fields and odd coordinations. r²SCAN aged it by keeping whichever of 280 local disturbances lowered it, and relaxed its atoms and its period at a fixed area. It is one model of many possible local structures.", "method": "Plane-wave PAW DFT, with waves that fade out about a cutoff of 510 eV and end at 561, the one k-point (¼, ¼, ¼) and 0.01 eV of Gaussian smearing. The meta-GGA r²SCAN and the screened hybrid HSE06 each relaxed all the atoms, at a fixed lattice. A layer's band edges are calculated apart, in the same functional on a k-mesh, and lined up by the potential at its inner atoms. They are the bulk material's, and lack a thin layer's confinement, though a monolayer's are those of the lone sheet. A crystal's have r²SCAN's shift from spin–orbit coupling, which nothing else has, and a glass's lie in the tails of its bands. The edges of amorphous La₂O₃ are the mean highest filled and lowest empty levels of 6 bulk cells of about 100 atoms. They lie in its bands' tails, lack spin–orbit coupling, and in HSE06 scatter by 0.02 and 0.10 eV. Learned potentials quenched those cells, which were picked from more for a low energy and a wide gap, and DFT relaxed them. The edges of amorphous SiO₂ are the mean highest filled and lowest empty levels of 6 bulk cells of about 110 atoms, less any on an atom that lacks a bond. They lie in its bands' tails, lack spin–orbit coupling, and in HSE06 scatter by 0.03 and 0.02 eV. Learned potentials quenched those cells, which were picked from more for a low energy and a wide gap, and DFT relaxed them.", "known_errors": "Against 36 measured valence offsets at insulators, HSE06 was 0.73 eV off on average (36% of their size), mostly too low. That missed our marks, but beat predicting no change between like cases. Against 21 measured barriers for electrons, counted from either edge of the channel, HSE06 was 0.62 eV off on average (19% of their size). That missed our marks, but beat predicting no change between like cases. Laboratories differ by over 1 eV on several of these pairs, and many samples have an interlayer that these stacks lack. So small an interface with a glass has a dipole of its own: over the unstrained models of SiO₂ on Si(001), HSE06's barrier for holes runs from 3.4 to 4.1 eV, a range of 18%.", "band_offsets": [{"at": "interface 1, amorphous La₂O₃ under amorphous SiO₂", "from": "amorphous La₂O₃", "into": "amorphous SiO₂", "barrier for holes, eV": {"HSE06": 2.05, "HISS": 2.33, "TASK": 2.11, "r²SCAN": 1.84}, "barrier for electrons, eV": {"HSE06": 0.7, "HISS": 0.86, "TASK": 1.53, "r²SCAN": 0.79}}, {"at": "interface 2, amorphous La₂O₃ over amorphous SiO₂", "from": "amorphous La₂O₃", "into": "amorphous SiO₂", "barrier for holes, eV": {"HSE06": 2.17, "HISS": 2.46, "TASK": 2.23, "r²SCAN": 2.04}, "barrier for electrons, eV": {"HSE06": 0.58, "HISS": 0.73, "TASK": 1.41, "r²SCAN": 0.59}}], "layers": [{"material": "amorphous La₂O₃", "heights_angstrom": [0.0, 12.9], "bulk_gap_eV": {"HSE06": 4.72, "HISS": 5.35, "TASK": 4.85, "r²SCAN": 3.73}, "HSE06's slope of an electron's energy along z, eV/nm, by a fit that is drawn towards zero where the sites scatter": -0.18}, {"material": "amorphous SiO₂", "heights_angstrom": [12.9, 26.0], "bulk_gap_eV": {"HSE06": 7.47, "HISS": 8.54, "TASK": 8.5, "r²SCAN": 6.36}, "HSE06's slope of an electron's energy along z, eV/nm, by a fit that is drawn towards zero where the sites scatter": 0.09}], "this_cell's_own_gap_at_its_k_point_eV": {"HSE06": 4.98, "HISS": 5.59, "TASK": 4.89, "r²SCAN": 3.82}, "structure_in_HSE06": {"lattice_angstrom": [[11.0, 0.0, 0.0], [0.0, 11.0, 0.0], [0.0, 0.0, 26.034]], "symbols": ["La", "La", "La", "La", "La", "La", "La", "La", "La", "La", "La", "La", "La", "La", "La", "La", "La", "La", "La", "La", "La", "La", "La", "La", "La", "La", "La", "La", "La", "La", "La", "La", "La", "La", "La", "La", "O", "O", "O", "O", "O", "O", "O", "O", "O", "O", "O", "O", "O", "O", "O", "O", "O", "O", "O", "O", "O", "O", "O", "O", "O", "O", "O", "O", "O", "O", "O", "O", "O", "O", "O", "O", "O", "O", "O", "O", "O", "O", "O", "O", "O", "O", "O", "O", "O", "O", "O", "O", "O", "O", "Si", "Si", "Si", "Si", "Si", "Si", "Si", "Si", "Si", "Si", "Si", "Si", "Si", "Si", "Si", "Si", "Si", "Si", "Si", "Si", "Si", "Si", "Si", "Si", "Si", "Si", "Si", "Si", "Si", "Si", "Si", "Si", "Si", "Si", "Si", "O", "O", "O", "O", "O", "O", "O", "O", "O", "O", "O", "O", "O", "O", "O", "O", "O", "O", "O", "O", "O", "O", "O", "O", "O", "O", "O", "O", "O", "O", "O", "O", "O", "O", "O", "O", "O", "O", "O", "O", "O", "O", "O", "O", "O", "O", "O", "O", "O", "O", "O", "O", "O", "O", "O", "O", "O", "O", "O", "O", "O", "O", "O", "O", "O", "O", "O", "O", "O", "O"], "positions_angstrom": [[6.37, 8.84, 11.68], [6.47, 5.32, 2.81], [1.33, 9.42, 7.01], [6.99, 2.95, 9.24], [1.99, 2.6, 12.56], [10.32, 6.45, 0.91], [8.02, 5.34, 12.1], [1.23, 1.52, 5.79], [4.85, 3.49, 25.74], [3.1, 10.58, 3.48], [8.46, 0.97, 6.5], [9.27, 9.73, 9.15], [9.6, 3.88, 4.23], [2.72, 3.81, 3.34], [10.26, 8.74, 12.63], [0.16, 7.55, 4.2], [3.13, 2.96, 9.37], [7.34, 8.54, 6.09], [10.52, 2.88, 9.23], [4.82, 10.55, 7.71], [4.89, 10.43, 0.11], [10.06, 0.06, 3.3], [5.33, 3.46, 6.17], [1.16, 6.11, 10.43], [8.52, 1.14, 12.19], [8.7, 3.0, 0.78], [1.41, 5.11, 6.76], [8.78, 5.58, 7.74], [7.25, 8.98, 2.5], [1.32, 0.87, 0.47], [4.82, 6.79, 9.04], [2.8, 6.99, 1.39], [6.34, 1.54, 3.42], [2.9, 9.84, 10.88], [3.99, 7.11, 4.95], [4.25, 6.09, 12.76], [0.84, 7.78, 23.76], [3.32, 0.21, 14.45], [8.79, 4.95, 2.2], [8.79, 0.88, 24.61], [6.97, 4.1, 4.57], [8.83, 3.37, 13.23], [3.13, 4.31, 16.96], [6.53, 9.16, 19.08], [3.19, 7.27, 11.12], [2.5, 8.89, 15.34], [1.78, 7.33, 6.06], [1.14, 3.7, 10.74], [6.87, 5.98, 24.99], [6.39, 0.55, 23.6], [2.71, 3.34, 0.85], [6.97, 2.72, 24.93], [0.97, 8.17, 0.33], [4.16, 3.81, 11.51], [10.0, 5.77, 5.63], [1.29, 0.94, 2.94], [0.96, 10.34, 24.77], [7.94, 10.23, 4.37], [7.18, 9.03, 23.73], [3.53, 6.36, 15.42], [2.87, 8.11, 22.24], [0.02, 8.47, 10.49], [1.54, 9.69, 13.04], [4.86, 10.54, 12.43], [0.33, 8.21, 21.21], [0.98, 3.65, 4.87], [8.03, 2.38, 22.51], [9.56, 9.42, 22.77], [2.87, 6.94, 19.84], [6.13, 6.57, 11.09], [6.37, 7.49, 4.03], [4.85, 0.23, 19.26], [6.37, 1.45, 5.73], [8.87, 1.35, 10.02], [5.37, 10.57, 2.46], [0.9, 6.11, 2.58], [1.0, 2.88, 17.73], [10.76, 4.48, 14.65], [3.55, 4.9, 5.61], [7.43, 6.6, 15.7], [4.09, 2.24, 4.11], [4.9, 7.21, 23.82], [3.37, 1.32, 24.81], [8.19, 7.58, 13.35], [6.25, 4.93, 8.06], [3.0, 10.48, 1.11], [2.77, 8.28, 3.37], [7.31, 10.29, 7.64], [2.77, 9.92, 8.67], [7.63, 5.16, 17.96], [2.48, 2.18, 23.78], [7.56, 1.66, 23.9], [3.78, 1.31, 19.78], [5.37, 3.17, 12.39], [10.27, 9.42, 21.33], [5.2, 9.88, 18.45], [8.17, 3.94, 18.88], [3.88, 8.39, 23.45], [4.25, 5.43, 16.6], [1.12, 1.01, 21.09], [6.71, 10.52, 15.89], [2.04, 10.19, 14.47], [10.78, 2.54, 18.75], [8.76, 8.71, 23.95], [1.35, 7.49, 22.25], [0.58, 5.62, 13.83], [4.73, 0.49, 13.71], [1.35, 3.88, 0.07], [2.52, 5.53, 20.54], [9.45, 3.49, 14.7], [3.34, 7.43, 18.4], [1.35, 8.83, 24.96], [7.26, 5.14, 16.37], [8.31, 5.69, 24.28], [5.51, 6.83, 25.3], [8.31, 1.15, 18.02], [7.48, 3.82, 21.99], [6.31, 10.1, 22.89], [7.62, 9.93, 20.02], [7.13, 7.74, 14.58], [4.42, 3.53, 21.87], [8.83, 10.83, 25.9], [2.4, 3.54, 18.18], [2.23, 7.36, 15.74], [10.59, 0.79, 14.4], [5.15, 9.15, 9.81], [0.38, 2.17, 20.21], [8.59, 2.04, 2.85], [0.07, 10.8, 21.18], [3.43, 2.38, 18.63], [10.89, 5.25, 8.6], [10.1, 1.63, 5.05], [3.92, 8.91, 18.53], [8.73, 7.87, 7.81], [9.91, 1.33, 18.11], [5.48, 10.22, 16.91], [9.49, 8.21, 2.54], [9.0, 7.14, 24.02], [4.1, 5.69, 2.93], [9.5, 10.7, 13.97], [6.85, 10.17, 21.41], [2.89, 5.41, 8.84], [5.9, 3.87, 22.35], [2.45, 0.54, 20.27], [5.66, 4.77, 16.19], [4.98, 2.02, 8.27], [7.67, 4.05, 20.41], [2.1, 7.35, 17.35], [1.98, 4.54, 19.39], [4.49, 6.42, 17.85], [5.99, 4.45, 13.16], [7.87, 0.35, 19.34], [1.43, 2.76, 7.74], [9.2, 4.91, 25.33], [8.16, 5.01, 22.82], [1.66, 1.55, 22.52], [5.69, 7.68, 13.87], [5.19, 8.18, 6.86], [3.05, 8.71, 24.82], [4.54, 5.77, 26.01], [7.35, 9.15, 15.36], [8.29, 4.11, 15.67], [7.6, 2.6, 18.17], [3.85, 4.82, 21.1], [9.94, 2.04, 15.27], [6.51, 2.4, 11.55], [8.47, 9.81, 11.41], [10.54, -0.04, 7.66], [4.76, 9.7, 23.07], [7.4, 10.8, 0.6], [4.42, 2.18, 21.0], [0.95, 6.82, 14.92], [1.5, 5.94, 21.74], [1.38, 2.98, 24.68], [7.82, 0.4, 16.68], [0.09, 3.25, 0.87], [8.57, 4.49, 10.13], [2.99, 10.73, 5.99], [9.79, 3.83, 18.9], [4.6, 2.09, 13.38], [1.96, 5.05, 13.21], [3.53, 3.31, 23.21], [0.86, 0.09, 15.18], [8.71, 3.08, 7.58], [6.07, 0.35, 14.64], [11.01, 1.48, 12.99], [10.68, 6.26, 12.64], [1.35, 5.45, 25.94], [9.96, 0.4, 0.84], [2.64, 1.24, 10.91], [9.18, 9.32, 25.38], [9.06, 9.22, 20.25], [6.1, 3.28, 1.55], [5.68, 8.1, 0.27], [0.38, 9.81, 4.83]]}, "run_times": ["r²SCAN relaxation (195 atoms): 94 s on 16 vCPUs (AMD EPYC).", "r²SCAN single point with a search for lower states in the DFT code (195 atoms): 114 s on 16 vCPUs (AMD EPYC).", "HSE06 relaxation (195 atoms): 438 s on 16 vCPUs (AMD EPYC).", "HSE06 single point with a search for lower states in the DFT code (195 atoms): 28 s on one H200.", "HISS single point with a search for lower states in the DFT code (195 atoms): 43 s on one H200.", "TASK single point with a search for lower states in the DFT code (195 atoms): 116 s on 16 vCPUs (AMD EPYC)."]}